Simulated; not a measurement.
{"formula": "MgIrSi2", "space_group": "Cmcm", "property": "Bader charges", "method": {"name": "r²SCAN, with Bader's analysis of the density", "program": "our DFT code", "known_error": "In our tests on over 100 crystals, our DFT code's and VASP's mean charges of an element differed by 0.01 e in the median, and by about 0.3 e at most, in perchlorates, where our DFT code's match a calculation with all the electrons."}, "notes": ["A Bader charge is not an oxidation state: in a salt it's usually smaller, and in an alloy it also counts how the atoms share the space.", "Our own script averages the atoms' charges, and gives any maximum of the density on a bond between two like atoms of a non-metal or metalloid to those atoms.", "Electrons between the atoms, as in an electride, count as an atom's unless the density has a maximum there.", "The values leave out spin–orbit coupling."], "values": {"mean_charges_e": {"Mg": 1.63, "Ir": -2.41, "Si": 0.39}, "mean_basin_volumes_Å3": {"Mg": 5.6, "Ir": 25.5, "Si": 15.0}}, "structure": {"cell": {"a": 3.788, "b": 9.012, "c": 7.154}, "sites": [["Mg", "4c", 0, 0.0716, 0.25], ["Ir", "4c", 0, 0.7872, 0.25], ["Si", "8f", 0, 0.3584, 0.0426]], "relaxed_in": "r²SCAN", "starting_structure": "a guess, made by putting other elements into a known structure and scaling its cell"}, "ground_state": {"method": "r²SCAN", "program": "our DFT code", "energy_above_hull_meV_per_atom": 11, "magnetic_order": "none"}, "run_times": {"this_property": ["Our DFT code, r²SCAN single point with Bader charges (8 atoms, 800 k-points): 24 s on 4 vCPUs (AMD EPYC)."]}}